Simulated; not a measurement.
{"formula": "Sc6NiP2", "space_group": "P-62m", "property": "orbital make-up of the electronic states", "method": {"name": "r²SCAN, with Löwdin's projections of the states", "program": "our DFT code", "known_error": "In our tests on 61 crystals, our DFT code and VASP agreed within 0.05 eV on a centre and 1 point on a share nine times in ten, but another choice of orbitals often changes a share by 10 to 60% of itself, and typically moves a centre by 0.1 eV, or by 0.3 for an early metal's d and 0.7 for a metal's p."}, "notes": ["Our DFT code projects the states on free atoms' orbitals, made orthogonal by Löwdin's method, and our own script averages over energy, so counts and shares are approximate.", "A shell's centre is the mean energy of the middle 80% of its filled states, over all its element's atoms, and its marks are the means around their 10% and 90% points. Its count includes its share of the bonds, so a formally empty shell has one too.", "Energies are from the Fermi level, and states are counted down to −12 eV, or −17 for Sc 3d and P 3p. A shell may have gaps between its marks, so its centre is a mean and needn't be a level. Weight in a distant band can pull a mark far out, and the centre too.", "Densities of states are of both spins, and are converged to about 5%, except beside narrow peaks and in dips. Those at the Fermi level are averaged over about 0.1 eV, so beside a steep edge they take in its tail.", "The rest of the states lies in shells that aren't named, such as most elements' outer s, or in no orbital, as between the atoms. Most metals' empty p shells aren't projected on, so their neighbours' counts and shares take in part of that weight.", "The d shell of Sc is wide enough to take in part of the neighbours' states, so its weight in the filled states and at the Fermi level can be too high.", "The remaining notes are on the crystal's structure and ground state.", "r²SCAN can give a metal moments that are too large, or that the real one lacks, and can choose the wrong order."], "structure": {"cell": {"a": 7.233, "c": 3.749}, "sites": [["Sc", "3f", 0.4125, 0, 0], ["Sc", "3g", 0.7502, 0, 0.5], ["Ni", "1a", 0, 0, 0], ["P", "2d", "1/3", "2/3", 0.5]], "relaxed_in": "r²SCAN", "starting_structure": "a guess, made by putting other elements into a structure that a learned potential had relaxed, and scaling its cell"}, "values": {"filled_shells": {"Sc 3d": {"electrons_per_atom": 1.9, "centre_eV": -1.79, "lower_mark_eV": -4.7, "upper_mark_eV": -0.3}, "Ni 3d": {"electrons_per_atom": 8.8, "centre_eV": -2.38, "lower_mark_eV": -2.7, "upper_mark_eV": -1.7}, "P 3p": {"electrons_per_atom": 4.1, "centre_eV": -3.73, "lower_mark_eV": -5.0, "upper_mark_eV": -2.1}}, "states_at_the_fermi_level_per_eV_per_atom": 0.6, "mean_states_per_eV_per_atom_in_ranges_from_the_fermi_level": {"−1.5 to 0 eV": 0.66, "−0.3 to 0 eV": 0.53, "0 to 0.3 eV": 0.82, "0 to 1.5 eV": 0.92}, "shares_at_the_fermi_level_percent": {"Sc 3d": 83, "Ni 3d": 5, "P 3p": 2, "the rest": 11}, "states_at_the_fermi_level_per_eV_per_atom_of_its_element": {"Sc 3d": 0.74, "Ni 3d": 0.25, "P 3p": 0.055}}, "ground_state": {"method": "r²SCAN", "program": "our DFT code", "energy_above_hull_meV_per_atom": 38, "magnetic_order": "ferromagnetic"}, "notes_on_the_results": {"notes": ["Within 1.5 eV of the Fermi level the density of states, per eV and atom and averaged over about 0.1 eV, is highest (1.32) at +0.35 eV. Within 1.5 eV of the Fermi level it is lowest (0.43) at −0.35 eV."]}, "run_times": {"this_property": ["Our DFT code, r²SCAN single point with density of states (9 atoms, 360 k-points, 2,178-point k-mesh for the density of states, spin-polarised): 44 s on 16 vCPUs (AMD EPYC)."]}}